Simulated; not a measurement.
{"formula": "Fr2RbScF6", "space_group": "Fm-3m", "property": "relaxed structure and formation energy", "method": {"name": "r²SCAN", "program": "dft", "known_error": "On oxides and halides in our tests, it missed measured formation enthalpies by 0.07 eV per atom and volumes by 1% on average."}, "notes": ["A learned potential took the relaxation's first steps, and DFT finished it. No distortion of lower symmetry was looked for, except any that an order of spins or orbitals brings, so the crystal may be unstable against one.", "The values with spin–orbit coupling rest on a further run, with no atom moved. All the others leave it out.", "The hull is built from a list of measured and predicted phases of these elements, in the same method. Most of those were relaxed by a learned potential and then loosely by DFT, which in a few left the potential's cell as it was.", "Our list of phases has no other structure of this formula, so none was compared.", "Nearly all the compounds of Fr from which the hull is built are copies of like elements' compounds, so a missing competing phase is likelier than usual.", "Francium has no stable isotope, so this crystal is radioactive.", "The gap of a halide in r²SCAN is typically 25 to 35% too narrow, by our tests."], "structure": {"cell": {"a": 9.443}, "sites": [["Fr", "8c", 0.25, 0.25, 0.25], ["Rb", "4a", 0, 0, 0], ["Sc", "4b", 0.5, 0.5, 0.5], ["F", "24e", 0.2858, 0, 0]], "relaxed_in": "r²SCAN", "before_relaxation": {"source": "a guess, made by putting other elements into another crystal's structure, with its cell estimated from like compounds, by learned potentials and a fit to DFT's volumes", "space_group": "Fm-3m", "cell": {"a": 9.487}, "sites": [["Fr", "8c", 0.25, 0.25, 0.25], ["Rb", "4a", 0, 0, 0], ["Sc", "4b", 0.5, 0.5, 0.5], ["F", "24e", 0.2843, 0, 0]]}}, "values": {"formation_energy_eV_per_atom": -3.542, "energy_above_hull_meV_per_atom": 0, "band_gap_eV": 7.21, "gap_is_direct": true, "least_direct_gap_eV": 7.21, "density_g_per_cm3": 5.45, "volume_Å3_per_atom": 21.05, "magnetic_order": "none", "formation_energy_with_spin_orbit_eV_per_atom": -3.541, "band_gap_with_spin_orbit_eV": 7.15, "least_direct_gap_with_spin_orbit_eV": 7.18, "dimensions_of_bonding": 3, "is_polar": false, "nearest_neighbours_Å": {"Sc–F": 2.02, "Rb–F": 2.7, "Fr–F": 3.36}, "neighbours": {"Fr": "12 F at 3.36 Å [distorted FrF₁₂ cuboctahedron]", "Rb": "6 F at 2.70 Å [RbF₆ octahedron]", "Sc": "6 F at 2.02 Å [ScF₆ octahedron]", "F": "1 Sc at 2.02 Å, 1 Rb at 2.70 Å and 4 Fr at 3.36 Å"}, "lowest_mixture_of_other_formulas": [{"formula": "Fr3ScF6", "space_group": "P4/mnc", "share_of_atoms": 0.667, "formation_energy_eV_per_atom": -3.49, "structure_is_by_analogy": true}, {"formula": "Rb3ScF6", "space_group": "P2_1/c", "share_of_atoms": 0.333, "formation_energy_eV_per_atom": -3.546, "structure_is_by_analogy": true}], "energy_above_that_mixture_meV_per_atom": -33}, "notes_on_the_results": {"notes": ["The formation energy is relative to bcc Fr (a calculated form, as the solid has never been made), bcc Rb, hcp Sc (ferromagnetic in r²SCAN, unlike the real metal; the moments lower that metal by about 40 meV per Sc atom) and F₂ molecules.", "The relaxed crystal is itself among the listed phases, one built by analogy with a form of Cs₂RbScF₆.", "No moments survive from a start with parallel spins.", "The band gap is direct, at Γ. The valence bands are as high at a point near k = (0.94, 0.28, 0.28), to within 0.01 eV. Here k is in the reciprocal axes of the conventional cell."]}, "run_times": {"relaxation_and_ground_state": ["The learned potential PET-MAD, first guess at the structure, which DFT may not use (10 atoms): 21 s on 4 vCPUs (AMD EPYC).", "r²SCAN single point, 3 runs (10 atoms): from 2 s (3×3×3 k-mesh) to 24 s (4×4×4 k-mesh, spin-polarised) on 4 vCPUs, summing to 30 s.", "r²SCAN relaxation (10 atoms, 4×4×4 k-mesh, 5 steps): 24 s on 4 vCPUs (AMD EPYC).", "r²SCAN single point with band energies, 2 runs (10 atoms, 4×4×4 k-mesh): 5 s (bands at 21 k-points) and 9 s (bands at 9 k-points) on 4 vCPUs.", "r²SCAN+SOC single point with band energies (10 atoms, 3×3×3 k-mesh, bands at 8 k-points): 48 s on 4 vCPUs (Intel Xeon).", "Together these used 9.1 vCPU-minutes."]}}